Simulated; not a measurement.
{"material": "F-43m ZnSe(110) on P6₃/mmc MoS₂(0001)", "family": "junctions of semiconductors and insulators", "design": {"substrate": "MoS2", "film": "ZnSe", "fit": 1}, "method": "One abrupt interface between two stoichiometric slabs in vacuum, at 0 K, with the film strained to the substrate. Indices are on the axes of each space group's standard setting. Each crystal was relaxed beforehand in r²SCAN+rVV10 in VASP. The learned potential PET-MAD ranked its faces and endings, and with D3 chose the arrangement, and but for magnetic metals and some other magnets set the film's thinning and inner displacements and each slab's far face, which DFT holds as they are. r²SCAN+rVV10 in our DFT code (PAW, 480 eV, dipole correction) relaxed up to 6 Å on each side of the interface, and the same atoms of each slab alone, for up to three pairs of endings. The values are those of the pair with the highest work of separation less the cost of its two cuts, which is the potential's less what the bare slabs gain in DFT. Band edges are those of the unstrained bulk crystals in HSE06, plus any spin–orbit shift from r²SCAN in VASP, lined up by the atoms' potentials in each slab's middle, and followed to the interface along any field there.", "check_against_measurements": {"summary": "The valence offsets were compared with published measurements on 103 pairs, whatever face was measured, and the conduction offsets on 40, many of them derived from measured gaps. They were 0.91 and 0.93 eV off (root mean square). Half of the valence offsets were within 0.38 eV, but 19 missed by over 1 eV, and the worst by 3.9 eV. Sorted afterwards, those with a face that is said to be made neutral by a partly filled plane, or with a warning of a field, did no better than predicting no change, and those with a gap of over 6 eV were about 1.2 eV off. The work and the dipole are unchecked. About a fifth of the library was added after this comparison: most of its magnets, ordered alloys and semimetals, every crystal of over 24 atoms, and those with Pr, Nd or a noble gas.", "properties": {"valence offset": {"bar": "missed, with a mean error in a change of 0.92 eV, against a bar of 0.35 and 1.76 for predicting no change", "least_change_taken_as_resolved": "0.95 eV"}, "conduction offset": {"bar": "missed, with a mean error in a change of 0.70 eV, against a bar of 0.35 and 1.42 for predicting no change", "least_change_taken_as_resolved": "0.95 eV"}}}, "known_limit": "Our DFT code often warns that a k-mesh, which is shifted off Γ, lacks the crystal's symmetry. For 107 bulk crystals with that warning, the HSE06 gaps were within 0.1 eV of VASP's. Its effect on the slabs is untested.", "warnings": ["Nothing tests how far the two crystals would react in time, or whether this interface could be grown. Other faces, endings or oxygen contents can give very different values."], "substrate": {"formula": "MoS2", "space_group": "P6_3/mmc", "lattice_lengths_A": [3.175, 3.175, 12.402], "face": "(0001)", "cells_in_the_ending": 1, "outer_planes_before_relaxing": "S, Mo at 1.6 Å", "on_the_relaxed_bare_face": "each element's outermost atom lies at a depth of 0.0 Å for S and 1.6 Å for Mo", "hse06_gap_eV": 1.45, "r2scan_rvv10_gap_without_spin_orbit_coupling_eV": 1.01, "spin_orbit_coupling_included": true, "bare_ionisation_energy_eV": 5.73, "bare_electron_affinity_eV": 4.29}, "film": {"formula": "ZnSe", "space_group": "F-43m", "lattice_lengths_A": [5.645, 5.645, 5.645], "face": "(110)", "cells_in_the_ending": 1, "outer_planes_before_relaxing": "ZnSe, ZnSe at 2.0 Å", "on_the_relaxed_bare_face": "each element's outermost atom lies at a depth of 0.0 Å for Se and 0.6 Å for Zn", "note": "The lattice lengths are the unstrained crystal's, and the bare levels the strained film's.", "hse06_gap_eV": 2.34, "r2scan_rvv10_gap_without_spin_orbit_coupling_eV": 1.87, "spin_orbit_coupling_included": true, "bare_ionisation_energy_eV": 6.16, "bare_electron_affinity_eV": 3.82}, "fit": "4 cells of ZnSe(110) on 10 of MoS₂(0001), with [001] along [1-100], in 87.3 Å² and 200 atoms; the film is strained by −0.6% and −2.6% in the plane and +1.5% along its normal", "values": {"valence_offset_eV": -0.48, "conduction_offset_eV": 0.42, "work_of_separation_J_per_m2": 0.24, "shortest_distance_across_A": 3.46, "interface_dipole_eV": -0.05, "alignment": "straddling (type I), with the lower conduction edge in MoS₂ and the higher valence edge in MoS₂"}, "standard_errors": {}, "definitions": {"valence_offset_eV": "The film's valence edge less the substrate's.", "conduction_offset_eV": "The film's conduction edge less the substrate's.", "work_of_separation_J_per_m2": "The energy to part the interface into two relaxed slabs, with the film still strained.", "shortest_distance_across_A": "The shortest distance between an atom of the substrate and one of the film.", "interface_dipole_eV": "How far joining raises the film's levels against the substrate's, from where a common vacuum level puts them."}, "search": ["the learned potential PET-MAD, with D3's dispersion, relaxed 32 placings, and has a work of separation of 0.28 J/m² for this one", "MoS₂ ends, before relaxing and in one cell of its face, in S, Mo at 1.6 Å", "ZnSe ends, before relaxing and in one cell of its face, in ZnSe, ZnSe at 2.0 Å"], "other_endings": [], "bonding": "shortest distance across 3.46 Å (Se–S, the film's atom first); contacts within 1.17 times their covalent radii and 0.7 Å of both atoms' shortest: none", "structure": {"cell_A": [[0.0, 5.499, 0.0], [-15.874, 0.0, 0.0], [0.0, 0.0, 57.6]], "symbols": "S Mo S S Mo S S Mo S S Mo S S Mo S S Mo S S Mo S S Mo S S Mo S S Mo S S Mo S S Mo S S Mo S S Mo S S Mo S S Mo S S Mo S S Mo S S Mo S S Mo S S Mo S S Mo S S Mo S S Mo S S Mo S S Mo S S Mo S S Mo S S Mo S S Mo S S Mo S S Mo S S Mo S S Mo S S Mo S S Mo S S Mo S S Mo S S Mo S S Mo S Zn Se Zn Se Zn Se Zn Se Zn Se Zn Se Zn Se Zn Se Zn Se Zn Se Zn Se Zn Se Zn Se Zn Se Zn Se Zn Se Zn Se Zn Se Zn Se Zn Se Zn Se Zn Se Zn Se Zn Se Zn Se Zn Se Zn Se Zn Se Zn Se Zn Se Zn Se Zn Se Zn Se Zn Se Zn Se Zn Se Zn Se Zn Se Zn Se Zn Se", "substrate_atoms": 120, "positions_from_the_learned_potential_A": [[-11.11, 0.92, 7.14], [-12.7, 1.83, 8.69], [-11.11, 0.92, 10.25], [-12.7, 1.83, 13.3], [-11.11, 0.92, 14.85], [-12.7, 1.83, 16.41], [-11.11, 0.92, 19.5], [-12.7, 1.83, 21.06], [-11.11, 0.92, 22.61], [-12.69, 1.83, 25.66], [-11.11, 0.91, 27.21], [-12.69, 1.84, 28.76], [-12.7, 3.67, 7.14], [-14.29, 4.58, 8.69], [-12.7, 3.67, 10.25], [-14.29, 4.58, 13.3], [-12.7, 3.67, 14.85], [-14.29, 4.58, 16.41], [-12.7, 3.67, 19.5], [-14.29, 4.58, 21.06], [-12.7, 3.67, 22.61], [-14.28, 4.58, 25.65], [-12.69, 3.67, 27.21], [-14.29, 4.58, 28.77], [-7.94, 0.92, 7.14], [-9.53, 1.83, 8.69], [-7.94, 0.92, 10.25], [-9.52, 1.83, 13.3], [-7.94, 0.92, 14.85], [-9.52, 1.83, 16.41], [-7.94, 0.92, 19.5], [-9.52, 1.83, 21.06], [-7.94, 0.92, 22.61], [-9.52, 1.83, 25.65], [-7.93, 0.9, 27.21], [-9.52, 1.83, 28.76], [-9.53, 3.67, 7.14], [-11.11, 4.58, 8.69], [-9.53, 3.67, 10.25], [-11.11, 4.58, 13.3], [-9.52, 3.67, 14.85], [-11.11, 4.58, 16.41], [-9.52, 3.67, 19.5], [-11.11, 4.58, 21.06], [-9.52, 3.67, 22.61], [-11.11, 4.58, 25.65], [-9.52, 3.66, 27.2], [-11.1, 4.58, 28.77], [-4.76, 0.92, 7.14], [-6.35, 1.83, 8.69], [-4.76, 0.92, 10.25], [-6.35, 1.83, 13.3], [-4.76, 0.92, 14.85], [-6.35, 1.83, 16.41], [-4.76, 0.92, 19.5], [-6.35, 1.83, 21.06], [-4.76, 0.92, 22.61], [-6.34, 1.82, 25.65], [-4.76, 0.9, 27.21], [-6.35, 1.83, 28.77], [-6.35, 3.67, 7.14], [-7.94, 4.58, 8.69], [-6.35, 3.67, 10.25], [-7.94, 4.58, 13.3], [-6.35, 3.67, 14.85], [-7.94, 4.58, 16.41], [-6.35, 3.67, 19.5], [-7.94, 4.58, 21.06], [-6.35, 3.67, 22.61], [-7.93, 4.58, 25.64], [-6.34, 3.65, 27.19], [-7.92, 4.56, 28.75], [-1.59, 0.92, 7.14], [-3.18, 1.83, 8.69], [-1.59, 0.92, 10.25], [-3.17, 1.83, 13.3], [-1.59, 0.92, 14.85], [-3.17, 1.83, 16.41], [-1.59, 0.92, 19.5], [-3.17, 1.83, 21.06], [-1.59, 0.92, 22.61], [-3.17, 1.82, 25.65], [-1.58, 0.91, 27.21], [-3.17, 1.83, 28.77], [-3.18, 3.67, 7.14], [-4.76, 4.58, 8.69], [-3.18, 3.67, 10.25], [-4.76, 4.58, 13.3], [-3.17, 3.67, 14.85], [-4.76, 4.58, 16.41], [-3.17, 3.67, 19.5], [-4.76, 4.58, 21.06], [-3.17, 3.67, 22.61], [-4.76, 4.57, 25.64], [-3.17, 3.65, 27.19], [-4.76, 4.56, 28.75], [-14.29, 0.92, 7.14], [-0.0, 1.83, 8.69], [-14.29, 0.92, 10.25], [-0.0, 1.83, 13.3], [-14.29, 0.92, 14.85], [-0.0, 1.83, 16.41], [-14.29, 0.92, 19.5], [-0.0, 1.83, 21.06], [-14.29, 0.92, 22.61], [-15.87, 1.83, 25.65], [-14.28, 0.91, 27.21], [-15.87, 1.84, 28.76], [-0.0, 3.67, 7.14], [-1.59, 4.58, 8.69], [-0.0, 3.67, 10.25], [-1.59, 4.58, 13.3], [-0.0, 3.67, 14.85], [-1.59, 4.58, 16.41], [-0.0, 3.67, 19.5], [-1.59, 4.58, 21.06], [-0.0, 3.67, 22.61], [-1.58, 4.58, 25.65], [-15.87, 3.66, 27.21], [-1.59, 4.57, 28.76], [-8.62, 4.28, 49.82], [-10.61, 3.16, 50.46], [-6.63, 1.96, 48.35], [-8.62, 0.55, 48.23], [-8.62, 4.67, 46.21], [-6.63, 3.27, 46.26], [-6.63, 1.94, 44.22], [-8.62, 0.54, 44.22], [-8.62, 4.69, 42.19], [-6.63, 3.29, 42.19], [-6.63, 1.94, 40.17], [-8.62, 0.54, 40.17], [-8.62, 4.69, 38.14], [-6.63, 3.29, 38.14], [-6.63, 1.93, 36.14], [-8.62, 0.53, 36.11], [-8.62, 4.71, 34.02], [-6.63, 3.3, 34.12], [-6.64, 1.56, 32.49], [-8.63, 0.42, 31.92], [-12.59, 4.28, 49.82], [-14.58, 3.16, 50.46], [-10.6, 1.96, 48.35], [-12.59, 0.55, 48.23], [-12.59, 4.67, 46.21], [-10.6, 3.27, 46.26], [-10.6, 1.94, 44.22], [-12.59, 0.54, 44.22], [-12.59, 4.69, 42.19], [-10.6, 3.29, 42.19], [-10.6, 1.94, 40.17], [-12.59, 0.54, 40.17], [-12.59, 4.69, 38.14], [-10.6, 3.29, 38.14], [-10.6, 1.93, 36.14], [-12.59, 0.53, 36.1], [-12.59, 4.71, 34.02], [-10.6, 3.3, 34.12], [-10.61, 1.56, 32.51], [-12.59, 0.41, 31.92], [-0.69, 4.28, 49.82], [-2.67, 3.16, 50.46], [-14.57, 1.96, 48.35], [-0.68, 0.55, 48.23], [-0.68, 4.67, 46.21], [-14.57, 3.27, 46.26], [-14.57, 1.94, 44.22], [-0.68, 0.54, 44.22], [-0.68, 4.69, 42.19], [-14.57, 3.29, 42.19], [-14.57, 1.94, 40.17], [-0.68, 0.54, 40.17], [-0.68, 4.69, 38.14], [-14.57, 3.29, 38.14], [-14.57, 1.93, 36.14], [-0.68, 0.53, 36.1], [-0.68, 4.71, 34.02], [-14.57, 3.3, 34.12], [-14.57, 1.55, 32.51], [-0.68, 0.42, 31.92], [-4.66, 4.28, 49.82], [-6.64, 3.16, 50.46], [-2.67, 1.96, 48.35], [-4.65, 0.55, 48.23], [-4.65, 4.67, 46.21], [-2.67, 3.27, 46.26], [-2.67, 1.94, 44.22], [-4.65, 0.54, 44.22], [-4.65, 4.69, 42.19], [-2.67, 3.29, 42.19], [-2.67, 1.94, 40.17], [-4.65, 0.54, 40.17], [-4.65, 4.69, 38.14], [-2.67, 3.29, 38.14], [-2.66, 1.93, 36.14], [-4.65, 0.53, 36.11], [-4.65, 4.72, 34.02], [-2.67, 3.3, 34.12], [-2.66, 1.56, 32.5], [-4.65, 0.42, 31.93]], "relaxed_positions_A": [[-11.11, 0.92, 7.14], [-12.7, 1.83, 8.69], [-11.11, 0.92, 10.25], [-12.7, 1.83, 13.3], [-11.11, 0.92, 14.85], [-12.7, 1.83, 16.41], [-11.11, 0.92, 19.5], [-12.7, 1.83, 21.06], [-11.11, 0.92, 22.61], [-12.7, 1.83, 25.67], [-11.11, 0.91, 27.23], [-12.7, 1.84, 28.77], [-12.7, 3.67, 7.14], [-14.29, 4.58, 8.69], [-12.7, 3.67, 10.25], [-14.29, 4.58, 13.3], [-12.7, 3.67, 14.85], [-14.29, 4.58, 16.41], [-12.7, 3.67, 19.5], [-14.29, 4.58, 21.06], [-12.7, 3.67, 22.61], [-14.28, 4.59, 25.67], [-12.69, 3.67, 27.22], [-14.29, 4.58, 28.78], [-7.94, 0.92, 7.14], [-9.53, 1.83, 8.69], [-7.94, 0.92, 10.25], [-9.52, 1.83, 13.3], [-7.94, 0.92, 14.85], [-9.52, 1.83, 16.41], [-7.94, 0.92, 19.5], [-9.52, 1.83, 21.06], [-7.94, 0.92, 22.61], [-9.52, 1.82, 25.67], [-7.93, 0.91, 27.23], [-9.52, 1.84, 28.77], [-9.53, 3.67, 7.14], [-11.11, 4.58, 8.69], [-9.53, 3.67, 10.25], [-11.11, 4.58, 13.3], [-9.52, 3.67, 14.85], [-11.11, 4.58, 16.41], [-9.52, 3.67, 19.5], [-11.11, 4.58, 21.06], [-9.52, 3.67, 22.61], [-11.11, 4.58, 25.66], [-9.52, 3.66, 27.21], [-11.1, 4.58, 28.78], [-4.76, 0.92, 7.14], [-6.35, 1.83, 8.69], [-4.76, 0.92, 10.25], [-6.35, 1.83, 13.3], [-4.76, 0.92, 14.85], [-6.35, 1.83, 16.41], [-4.76, 0.92, 19.5], [-6.35, 1.83, 21.06], [-4.76, 0.92, 22.61], [-6.35, 1.81, 25.67], [-4.76, 0.9, 27.23], [-6.35, 1.83, 28.78], [-6.35, 3.67, 7.14], [-7.94, 4.58, 8.69], [-6.35, 3.67, 10.25], [-7.94, 4.58, 13.3], [-6.35, 3.67, 14.85], [-7.94, 4.58, 16.41], [-6.35, 3.67, 19.5], [-7.94, 4.58, 21.06], [-6.35, 3.67, 22.61], [-7.93, 4.58, 25.66], [-6.35, 3.65, 27.21], [-7.92, 4.56, 28.77], [-1.59, 0.92, 7.14], [-3.18, 1.83, 8.69], [-1.59, 0.92, 10.25], [-3.17, 1.83, 13.3], [-1.59, 0.92, 14.85], [-3.17, 1.83, 16.41], [-1.59, 0.92, 19.5], [-3.17, 1.83, 21.06], [-1.59, 0.92, 22.61], [-3.17, 1.82, 25.67], [-1.58, 0.91, 27.23], [-3.17, 1.83, 28.78], [-3.18, 3.67, 7.14], [-4.76, 4.58, 8.69], [-3.18, 3.67, 10.25], [-4.76, 4.58, 13.3], [-3.17, 3.67, 14.85], [-4.76, 4.58, 16.41], [-3.17, 3.67, 19.5], [-4.76, 4.58, 21.06], [-3.17, 3.67, 22.61], [-4.76, 4.57, 25.66], [-3.17, 3.66, 27.21], [-4.76, 4.56, 28.76], [-14.29, 0.92, 7.14], [-0.0, 1.83, 8.69], [-14.29, 0.92, 10.25], [0.0, 1.83, 13.3], [-14.29, 0.92, 14.85], [0.0, 1.83, 16.41], [-14.29, 0.92, 19.5], [0.0, 1.83, 21.06], [-14.29, 0.92, 22.61], [-15.87, 1.83, 25.67], [-14.28, 0.92, 27.23], [-15.87, 1.84, 28.77], [-0.0, 3.67, 7.14], [-1.59, 4.58, 8.69], [-0.0, 3.67, 10.25], [-1.59, 4.58, 13.3], [0.0, 3.67, 14.85], [-1.59, 4.58, 16.41], [0.0, 3.67, 19.5], [-1.59, 4.58, 21.06], [0.0, 3.67, 22.61], [-1.58, 4.58, 25.66], [-15.87, 3.67, 27.22], [-1.59, 4.57, 28.77], [-8.63, 4.28, 49.84], [-10.61, 3.16, 50.48], [-6.63, 1.96, 48.37], [-8.62, 0.55, 48.25], [-8.62, 4.68, 46.23], [-6.63, 3.28, 46.28], [-6.63, 1.94, 44.24], [-8.62, 0.55, 44.24], [-8.62, 4.69, 42.21], [-6.63, 3.3, 42.21], [-6.63, 1.94, 40.19], [-8.62, 0.55, 40.19], [-8.62, 4.69, 38.16], [-6.63, 3.3, 38.16], [-6.63, 1.93, 36.16], [-8.62, 0.53, 36.12], [-8.62, 4.71, 34.03], [-6.63, 3.31, 34.14], [-6.64, 1.56, 32.52], [-8.63, 0.41, 31.93], [-12.59, 4.28, 49.84], [-14.58, 3.16, 50.48], [-10.6, 1.96, 48.37], [-12.59, 0.55, 48.25], [-12.59, 4.68, 46.23], [-10.6, 3.28, 46.28], [-10.6, 1.94, 44.24], [-12.59, 0.55, 44.24], [-12.59, 4.69, 42.21], [-10.6, 3.3, 42.21], [-10.6, 1.94, 40.19], [-12.59, 0.55, 40.19], [-12.59, 4.69, 38.16], [-10.6, 3.3, 38.16], [-10.6, 1.93, 36.16], [-12.59, 0.53, 36.12], [-12.59, 4.71, 34.03], [-10.6, 3.3, 34.14], [-10.61, 1.55, 32.53], [-12.59, 0.4, 31.92], [-0.69, 4.28, 49.84], [-2.67, 3.16, 50.48], [-14.57, 1.96, 48.37], [-0.68, 0.55, 48.25], [-0.68, 4.68, 46.23], [-14.57, 3.28, 46.28], [-14.57, 1.94, 44.24], [-0.68, 0.55, 44.24], [-0.68, 4.69, 42.21], [-14.57, 3.3, 42.21], [-14.57, 1.94, 40.19], [-0.68, 0.55, 40.19], [-0.68, 4.69, 38.16], [-14.57, 3.3, 38.16], [-14.57, 1.93, 36.16], [-0.68, 0.53, 36.12], [-0.68, 4.71, 34.03], [-14.57, 3.3, 34.14], [-14.57, 1.55, 32.54], [-0.68, 0.41, 31.93], [-4.66, 4.28, 49.84], [-6.64, 3.16, 50.48], [-2.67, 1.96, 48.37], [-4.65, 0.55, 48.25], [-4.65, 4.68, 46.23], [-2.67, 3.28, 46.28], [-2.67, 1.94, 44.24], [-4.65, 0.55, 44.24], [-4.65, 4.69, 42.21], [-2.67, 3.3, 42.21], [-2.67, 1.94, 40.19], [-4.65, 0.55, 40.19], [-4.65, 4.69, 38.16], [-2.67, 3.3, 38.16], [-2.67, 1.93, 36.16], [-4.65, 0.53, 36.12], [-4.65, 4.72, 34.03], [-2.67, 3.31, 34.14], [-2.66, 1.56, 32.53], [-4.65, 0.42, 31.94]], "largest_force_eV_per_A": 0.028}, "run_times": ["structure search with the learned potential PET-MAD and D3 (200 atoms): 191 s on 16 vCPUs (AMD EPYC).", "r²SCAN+rVV10 potentials and edges of a bulk crystal in our DFT code, 2 runs (2 to 6 atoms): 5 s each on 16 vCPUs (Intel Xeon).", "HSE06 band edges of a bulk crystal in our DFT code, 2 runs (2 to 6 atoms): 6 s each on 16 vCPUs (AMD EPYC).", "r²SCAN+rVV10 relaxation of a slab in our DFT code, 3 runs (80 to 200 atoms): 58 to 571 s each on 16 vCPUs (AMD EPYC).", "r²SCAN+rVV10 single point of a slab in our DFT code, 3 runs (80 to 200 atoms): 72 to 356 s each on 16 vCPUs (AMD EPYC)."]}